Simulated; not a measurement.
{"property": "how strain changes a point defect's energies", "host": "polar Hf0.5Zr0.5O2 with its cations ordered", "formula": "HfZrO4", "defect": "Mg on a site of Hf paired with Y on a site of Hf", "symbol": "Mg_Hf–Y_Hf", "method": "Plane-wave PAW DFT, in a supercell of 144 sites with one k-point away from Γ, Gaussian smearing of 0.01 eV and no symmetry, at 0 K and without vibrations, dispersion or spin–orbit coupling. Each charge starts from its own lowest site, structure and spin, which a search of many sites, rebonded shapes and random moves had found in r²SCAN and HSE06, without strain and with an older build. HSE06 relaxed the atoms to 0.005 eV/Å without strain, and to 0.01 at each strain of the series. DD-r²SCAN and r²SCAN each moved the atoms again, without strain. Each method has its own lattice and elastic constants, and its cutoff's middle is 510 eV in HSE06, 570 eV in DD-r²SCAN and 570 eV in r²SCAN. DD-r²SCAN is a dielectric-dependent global hybrid on r²SCAN, whose 20.5% of exact exchange is the inverse of r²SCAN's optical permittivity. Each relaxed cell was searched for lower electronic states. A strained one starts from the unstrained structure and magnetic order, so another form may come lower under strain. Dipoles come from the stress less the perfect supercell's, averaged over the defect's own symmetry. Charged formation energies have Kumagai and Oba's correction, with r²SCAN's static permittivity and its slope in the strain. Their dipoles take the band edge's own slope, in place of the program's estimated offset.", "known_error": "Against measurements, and as a share of their mean size, HSE06 missed the volumes of 12 dopants in Si, Ge, GaAs and diamond by 20% on average, the pressure shifts of 16 levels in Si, Ge, GaAs and InP by 19%, and the traceless dipoles of 6 defects in Si and diamond by 26%, with every clear sign right. Most of those levels' shifts are largely the band's own. No other host was checked, and so no oxide or nitride.", "definitions": "Strain and stress are positive in tension. The conventional cell's a lies along x and its b in the plane of x and y, and tensors are listed as xx, yy, zz, yz, xz and xy. The elastic dipole is minus the formation energy's slope in the strain, with the atoms' chemical potentials fixed. The relaxation volume is that energy's slope in the pressure, where 1 Å³ is 6.24 meV/GPa. It's the crystal's change of volume at a fixed number of sites. An atom's listed neighbours are only its nearest, and may leave out bonds that are over about a tenth longer. A charged defect's values depend on where its electrons go, and have the Fermi level tied to the valence band's top unless they name the conduction band. Where a strain splits either edge, dipoles and slopes take its mean, while the series takes the highest valence state and the lowest conduction one. Under biaxial strain the crystal is a film on the named plane with a free face, and under uniaxial stress a bar along the named direction with free sides, both by linear elasticity. The values hold only for the printed form and its copies under the host's symmetry. Any form on an unlike site or along an unlike bond wasn't strained, though it can lie close in energy and have slopes of the other sign.", "notes": ["By the search it can also take the charge -3, 0 and +1, at which it wasn't strained."], "host_crystal": {"space_group": "Pc", "a_b_c_Å": {"HSE06": [5.256, 5.046, 5.072], "DD-r²SCAN": [5.242, 5.034, 5.059], "r²SCAN": [5.265, 5.051, 5.078]}, "β_in_HSE06_degrees": 90.2, "volume_per_atom_Å3": {"HSE06": 11.21, "DD-r²SCAN": 11.13, "r²SCAN": 11.25}, "bulk_modulus_GPa": {"HSE06": 215, "DD-r²SCAN": 227, "r²SCAN": 214}, "elastic_constants_in_HSE06_GPa": {"C11": 370, "C12": 141, "C13": 105, "C22": 415, "C23": 132, "C25": 3, "C33": 406, "C35": 3, "C44": 95, "C46": -2, "C55": 88, "C66": 130}, "band_gap_eV": {"HSE06": 5.63, "DD-r²SCAN": 6.36, "r²SCAN": 4.47}, "gap_under_pressure_meV_per_GPa": {"HSE06": 10.9, "DD-r²SCAN": 13.5, "r²SCAN": 13.0}, "dipole_to_add_per_unit_charge_for_the_conduction_band_in_HSE06_eV": [-0.3, 3.6, 4.3, 0.0, 0.6, 0.0]}, "states": [{"charge": -1, "net_spin_μB": 0, "structure_in_HSE06": {"point_group_within_0.1_Å": "1", "in_words": "One Y has 6 O at 2.14 to 2.33 Å, and lies on a site of Hf, which in the perfect crystal has 7 neighbours at a mean 2.15 Å. One Mg has 6 O at 1.98 to 2.27 Å, and lies 0.31 Å from a site of Hf, which in the perfect crystal has 7 neighbours at a mean 2.15 Å. The host's other largest moves are O by 0.92 Å and O by 0.37 Å.", "nearest_atoms_Å": ["Mg 1.37 -1.47 0.06", "Y -1.37 1.46 -0.06", "O 1.34 0.24 -0.96", "O -0.08 -2.25 1.15", "O 2.61 -2.65 1.18", "O -2.12 -0.35 -0.90", "O -2.74 2.54 1.19", "O 2.46 -2.59 -1.41", "O 1.90 -0.25 1.82", "O -0.70 0.45 1.82", "O -0.12 2.74 -1.43", "O 2.79 0.00 -0.93", "O -2.92 2.53 -1.42", "O 0.00 2.87 1.18"]}, "Bader_charges_and_volumes_in_HSE06": "Y +2.26 e and 12.1 Å³; Mg +1.77 e and 4.7 Å³; the perfect host's Hf +2.78 e and 9.7 Å³; the perfect host's O -1.38 e and 11.9 Å³; the perfect host's Zr +2.74 e and 9.8 Å³", "elastic_dipole_eV": {"HSE06": [0.1, 14.6, 16.7, 1.4, -1.1, 2.6], "DD-r²SCAN": [0.1, 14.9, 16.9, 1.2, -1.1, 3.0], "r²SCAN": [-0.1, 14.4, 16.5, 1.1, -1.1, 2.9]}, "relaxation_volume_Å3": {"HSE06": 7.3, "DD-r²SCAN": 7.3, "r²SCAN": 7.4}, "relaxation_volume_with_the_Fermi_level_at_the_conduction_band_Å3": {"HSE06": 5.6, "DD-r²SCAN": 5.2, "r²SCAN": 5.3}, "slopes_of_the_formation_energy": {"meV_per_%_of_biaxial_strain": {"(0 0 1)": {"HSE06": -50, "DD-r²SCAN": -49, "r²SCAN": -44}}, "meV_per_%_of_strain_under_uniaxial_stress": {"[1 0 0]": {"HSE06": 68, "DD-r²SCAN": 74, "r²SCAN": 74}}}}], "agreement_of_the_methods": "Each of the defect's volumes and slopes has 3 methods. Of the 4 that aren't close to zero, they agree on every sign, and their range is a median 8% of the largest size.", "series_in_HSE06": {"hydrostatic_pressure": {"volume_change_%": [-1.5, 0.0, 1.5], "pressure_GPa": [3.38, 0.0, -3.06], "band_gap_eV": [5.668, 5.627, 5.598], "charge_-1": {"change_in_formation_energy_meV": [146, 0, -150], "mean_distance_from_Y_to_its_6_nearest_O_Å": [2.223, 2.233, 2.244], "mean_distance_from_Mg_to_its_5_nearest_O_Å": [2.071, 2.075, 2.078]}}, "biaxial_strain_on_(0 0 1)": {"strain_%": [-2.0, -1.0, 0.0, 1.0, 2.0], "stress_GPa": [-10.21, -4.89, 0.0, 4.36, 8.01], "volume_change_per_unit_strain": 1.42, "band_gap_eV": [5.648, 5.638, 5.627, 5.625, 5.643], "rise_of_the_valence_top_beyond_its_mean_slope_meV": [0, -1, 0, -4, -19], "charge_-1": {"change_in_formation_energy_meV": [52, 42, 0, -57, -114], "mean_distance_from_Y_to_its_6_nearest_O_Å": [2.217, 2.225, 2.233, 2.243, 2.254], "mean_distance_from_Mg_to_its_5_nearest_O_Å": [2.077, 2.075, 2.075, 2.073, 2.072]}}, "uniaxial_stress_along_[1 0 0]": {"strain_%": [-1.0, 0.0, 1.0], "stress_GPa": [-3.24, 0.0, 2.98], "volume_change_per_unit_strain": 0.55, "band_gap_eV": [5.607, 5.627, 5.648], "charge_-1": {"change_in_formation_energy_meV": [-72, 0, 65], "mean_distance_from_Y_to_its_6_nearest_O_Å": [2.231, 2.233, 2.237], "mean_distance_from_Mg_to_its_5_nearest_O_Å": [2.078, 2.075, 2.07]}}}, "run_times": ["HSE06 relaxation and search for lower states of the perfect supercell, in the DFT code (144 atoms): 38 s on one H100.", "HSE06 relaxation and search for lower states, in the DFT code (144 atoms): 41 s on one H100.", "HSE06 relaxations and searches for lower states under strain of the perfect supercell, in the DFT code, 2 runs (144 atoms): 71 to 140 s each on one H200.", "HSE06 relaxations and searches for lower states under strain of the perfect supercell, in the DFT code (144 atoms): 72 s on one H100.", "HSE06 relaxations and searches for lower states under strain, in the DFT code (144 atoms): 272 s on one H100.", "DD-r²SCAN relaxation and search for lower states of the perfect supercell, in the DFT code (144 atoms): 51 s on one H100.", "DD-r²SCAN relaxation and search for lower states, in the DFT code (144 atoms): 57 s on one H100.", "r²SCAN relaxation and search for lower states of the perfect supercell, in the DFT code (144 atoms): 185 s on 8 vCPUs (AMD EPYC).", "r²SCAN relaxation and search for lower states, in the DFT code (144 atoms): 337 s on 8 vCPUs (AMD EPYC 9755)."]}